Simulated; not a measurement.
{"series": "Adsorption of B2H6 on Si(111)", "what_changes": "how the surface is ended", "about": "These values are gathered from the members' own records, and the series may have further members that aren't given here. A pair of members is compared in the methods that have both. The methods disagree on it if two put it in opposite orders, each by more than any stated margin, and it's otherwise too close to tell if one is within that margin. Signs are counted likewise. A percentage is null where the mean size is within the margin. Agreement between methods doesn't show that they're right.", "quantities": [{"quantity": "adsorption energy, in eV", "methods_and_checks": ["Plane-wave PAW DFT, with one adsorbate in a periodic slab's cell. A learned potential proposed the poses, r²SCAN+rVV10 relaxed the best, and the other functionals took its lowest structure, which they relaxed again on metals and left as it was elsewhere, so another form may be lower in them. Each value is for the lowest structure found in which the adsorbate stays whole, counted from the clean slab and the free adsorbate, and is negative for binding. A member that reacted in every start, or in effect in its lowest structure, is missing. Reactions weren't searched for and no barrier was calculated, so a member with no remark on a lower product may be only metastable too. Members can also differ in their cell, as each one's coverage shows, and unlike surfaces in their slab's thickness and in how fully they're ended."], "members": [{"member": "Si(111), with one CH₃ on each top Si atom", "note": "0.9 per nm²; no bond to the surface; its class is unchecked against measurements", "r²SCAN+rVV10": -0.19, "rev-vdW-DF2": -0.18, "RPBE-D3": -0.19, "HSE06-D3": -0.2, "ωB97M-V": -0.21}, {"member": "Si(111), with one Cl on each top Si atom", "note": "0.9 per nm²; no bond to the surface; its class is unchecked against measurements", "r²SCAN+rVV10": -0.19, "rev-vdW-DF2": -0.18, "RPBE-D3": -0.18, "HSE06-D3": -0.21, "ωB97M-V": -0.21}, {"member": "Si(111), with one H on each top Si atom", "note": "0.9 per nm²; no bond to the surface; its class is unchecked against measurements", "r²SCAN+rVV10": -0.15, "rev-vdW-DF2": -0.18, "RPBE-D3": -0.18, "HSE06-D3": -0.23, "ωB97M-V": -0.21}], "agreement": {"margin": 0.05, "all methods": {"on_each_member's_sign": {"agree": 3, "disagree": 0}, "on_each_pair's_order": {"agree": 0, "disagree": 0, "too_close_to_tell": 3}}, "rev-vdW-DF2 against r²SCAN+rVV10": {"on_each_member's_sign": {"agree": 3, "disagree": 0}, "on_each_pair's_order": {"agree": 0, "disagree": 0, "too_close_to_tell": 3}, "mean_difference": -0.00333, "mean_absolute_difference_as_percent_of_the_mean_size": 9.4, "mean_absolute_difference_in_changes_between_members_as_percent_of_their_mean_size": null}, "RPBE-D3 against r²SCAN+rVV10": {"on_each_member's_sign": {"agree": 3, "disagree": 0}, "on_each_pair's_order": {"agree": 0, "disagree": 0, "too_close_to_tell": 3}, "mean_difference": -0.00667, "mean_absolute_difference_as_percent_of_the_mean_size": 7.5, "mean_absolute_difference_in_changes_between_members_as_percent_of_their_mean_size": null}, "HSE06-D3 against r²SCAN+rVV10": {"on_each_member's_sign": {"agree": 3, "disagree": 0}, "on_each_pair's_order": {"agree": 0, "disagree": 0, "too_close_to_tell": 3}, "mean_difference": -0.0367, "mean_absolute_difference_as_percent_of_the_mean_size": 20.8, "mean_absolute_difference_in_changes_between_members_as_percent_of_their_mean_size": null}, "ωB97M-V against r²SCAN+rVV10": {"on_each_member's_sign": {"agree": 3, "disagree": 0}, "on_each_pair's_order": {"agree": 0, "disagree": 0, "too_close_to_tell": 3}, "mean_difference": -0.0333, "mean_absolute_difference_as_percent_of_the_mean_size": 18.9, "mean_absolute_difference_in_changes_between_members_as_percent_of_their_mean_size": null}}}]}